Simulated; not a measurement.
{"material": "Cmcm CaAg(010) on Pnma BaSi₂O₅(100)", "family": "metals on semiconductors and insulators", "design": {"substrate": "BaSi2O5", "film": "CaAg", "fit": 1}, "method": "One abrupt interface between two stoichiometric slabs in vacuum, at 0 K, with the film strained to the substrate. Indices are on the axes of each space group's standard setting. Each crystal was relaxed beforehand in r²SCAN+rVV10 in VASP. The learned potential PET-MAD ranked its faces and endings, and with D3 chose the arrangement, and but for magnetic metals and some other magnets set the film's thinning and inner displacements and each slab's far face, which DFT holds as they are. r²SCAN+rVV10 in our DFT code (PAW, 480 eV, dipole correction) relaxed up to 6 Å on each side of the interface, and the same atoms of each slab alone, for up to three pairs of endings. The values are those of the pair with the highest work of separation less the cost of its two cuts, which is the potential's less what the bare slabs gain in DFT. Band edges are those of the unstrained bulk crystals in HSE06, plus any spin–orbit shift from r²SCAN in VASP, lined up by the atoms' potentials in each slab's middle, and followed to the interface along any field there.", "check_against_measurements": {"summary": "The barriers were compared with published measurements on 249 pairs, whatever face was measured and with a pair's two barriers related by its measured gap, and were 0.45 eV off for electrons and 0.53 for holes (root mean square), with the largest misses on wide gaps. Their differences between two substrates under one metal beat predicting none, though for electrons only narrowly without the gaps of over 5 eV, but those between two metals on one substrate didn't: they were 0.44 eV off against 0.38, though 70% of those measured at 0.2 eV or more had the right sign. The works were compared with those of 62 pairs, mostly from liquid drops on ceramics or glass and then raised by 28% (the median by which the solid metals' calculated surface energies exceed their liquids' measured surface tensions), and were 0.76 J/m² too high on average, most of all on nitrides, SiC and diamond, and their differences were worse than predicting none (1.04 against 0.54 J/m²). The dipole is unchecked. Where two metals' barriers were calculated to differ by 0.65 eV or more, the measured difference was typically a third of that, so a ranking of metals is the calculation's, and may not hold in real contacts. The 25 electron barriers that were calculated at 0.6 eV or less, with 1.5 eV or more for holes, were 0.5 eV too low on average. About a fifth of the library was added after this comparison: most of its magnets, ordered alloys and semimetals, every crystal of over 24 atoms, and those with Pr, Nd or a noble gas. Eleven electron barriers with those metals, seven of them Cr's, were then 0.77 eV off, or 0.43 without Cr on BN, which was 2.2 eV too low. Three more were stopped unfinished.", "properties": {"electron barrier": {"bar": "missed, with an error in a change of substrate of 0.63 eV, against a bar of 0.40 and 1.31 for predicting no change", "least_change_taken_as_resolved": "0.65 eV"}, "hole barrier": {"bar": "missed, with an error in a change of substrate of 0.80 eV, against a bar of 0.40 and 1.71 for predicting no change", "least_change_taken_as_resolved": "0.8 eV"}}, "failed": {"a barrier's change between two metals on one substrate": "an error of 0.44 eV, against a bar of 0.40 and 0.38 for predicting no change", "work of separation": "an error in a change of 1.04 J/m², against a bar of 0.45 and 0.54 for predicting no change"}}, "known_limit": "Against measurements of liquid metals on crystals with a gap, this method's works of separation did worse than predicting no change. They are those of ideal, clean faces, and can be many times the measured ones, above all on diamond, SiC and nitrides.", "warnings": ["Only those faces of BaSi₂O₅ that have small cells were tried, so it may have one of lower energy.", "Nothing tests how far the two crystals would react in time, or whether this interface could be grown. Other faces, endings or oxygen contents can give very different values."], "caution": "Some of these results are doubtful; see the notes after them.", "substrate": {"formula": "BaSi2O5", "space_group": "Pnma", "lattice_lengths_A": [13.518, 7.658, 4.581], "face": "(100)", "cells_in_the_ending": 1, "outer_planes_before_relaxing": "Ba, O₂ at 0.6 Å, Si₂O at 1.8 Å, O₂ at 2.4 Å", "on_the_relaxed_bare_face": "each element's outermost atom lies at a depth of 0.0 Å for Ba, 0.3 Å for O and 1.6 Å for Si", "hse06_gap_eV": 6.68, "r2scan_rvv10_gap_without_spin_orbit_coupling_eV": 5.45, "spin_orbit_coupling_included": true, "bare_ionisation_energy_eV": 6.07, "bare_electron_affinity_eV": -0.61}, "film": {"formula": "CaAg", "space_group": "Cmcm", "lattice_lengths_A": [3.979, 11.276, 4.695], "face": "(010)", "cells_in_the_ending": 1, "outer_planes_before_relaxing": "Ca, Ag at 0.8 Å, Ag at 2.4 Å", "on_the_relaxed_bare_face": "each element's outermost atom lies at a depth of 0.0 Å for Ca and 0.8 Å for Ag", "note": "The lattice lengths are the unstrained crystal's, and the bare levels the strained film's.", "bare_work_function_eV": 2.93}, "fit": "2 cells of CaAg(010) on 1 of BaSi₂O₅(100), with [001] along [001], in 35.1 Å² and 72 atoms; the film is strained by −2.4% and −3.8% in the plane and +3.1% along its normal", "values": {"electron_barrier_eV": 0.6, "hole_barrier_eV": 6.08, "work_of_separation_J_per_m2": 0.82, "shortest_distance_across_A": 2.43, "interface_dipole_eV": 2.94}, "standard_errors": {"electron_barrier_eV": 0.06, "hole_barrier_eV": 0.06, "interface_dipole_eV": 0.06}, "definitions": {"electron_barrier_eV": "The substrate's conduction edge less the Fermi level.", "hole_barrier_eV": "The Fermi level less the substrate's valence edge.", "work_of_separation_J_per_m2": "The energy to part the interface into two relaxed slabs, with the film still strained.", "shortest_distance_across_A": "The shortest distance between an atom of the substrate and one of the film.", "interface_dipole_eV": "How far joining raises the film's levels against the substrate's, from where a common vacuum level puts them.", "standard_errors": "Rough allowances for tied endings, a field in a slab, charge in r²SCAN's bands or a semimetal's gap on the k-mesh. They aren't statistical, and leave out the method's own error."}, "search": ["the learned potential PET-MAD, with D3's dispersion, relaxed 32 placings, and has a work of separation of 1.08 J/m² for this one", "BaSi₂O₅ ends, before relaxing and in one cell of its face, in Ba, O₂ at 0.6 Å, Si₂O at 1.8 Å, O₂ at 2.4 Å", "CaAg ends, before relaxing and in one cell of its face, in Ca, Ag at 0.8 Å, Ag at 2.4 Å"], "other_endings": [], "bonding": "shortest distance across 2.43 Å (Ca–O, the film's atom first); contacts within 1.17 times their covalent radii and 0.7 Å of both atoms' shortest: Ca–O 5.7 per nm² at 2.43 Å, Ag–Ba 2.9 per nm² at 3.20 Å", "structure": {"cell_A": [[4.581, 0.0, 0.0], [0.0, 7.658, 0.0], [0.0, 0.0, 50.4]], "symbols": "Ba O O O Si Si O O O O Si Si O O O Ba Ba O O O Si Si O O O O Si Si O O O Ba Ba O O O Si Si O O O O Si Si O O O Ba Ca Ag Ag Ca Ca Ag Ag Ca Ca Ag Ag Ca Ca Ag Ag Ca Ca Ag Ag Ca Ca Ag Ag Ca", "substrate_atoms": 48, "positions_from_the_learned_potential_A": [[3.26, 1.92, 7.31], [1.18, 3.42, 7.66], [1.18, 0.41, 7.66], [0.2, 5.74, 8.63], [0.65, 7.28, 8.92], [0.65, 4.21, 8.92], [3.88, 3.43, 9.44], [3.88, 0.41, 9.44], [1.59, 4.27, 10.27], [1.59, 7.21, 10.26], [2.92, 0.36, 10.77], [2.92, 3.47, 10.77], [2.48, 1.92, 11.05], [3.5, 4.11, 12.09], [3.5, 7.38, 12.09], [1.0, 5.74, 12.66], [3.58, 1.91, 13.83], [1.08, 3.55, 14.4], [1.08, 0.28, 14.4], [2.15, 5.74, 15.43], [1.67, 7.29, 15.72], [1.67, 4.2, 15.72], [2.99, 3.38, 16.22], [2.99, 0.45, 16.22], [0.7, 4.28, 17.04], [0.7, 7.21, 17.04], [3.96, 0.37, 17.53], [3.96, 3.46, 17.53], [4.44, 1.91, 17.83], [3.37, 4.11, 18.85], [3.37, 7.38, 18.85], [1.29, 5.74, 19.42], [3.29, 1.91, 20.59], [1.17, 3.54, 21.27], [1.17, 0.28, 21.27], [0.14, 5.74, 22.4], [0.63, 7.3, 22.59], [0.63, 4.19, 22.59], [3.94, 3.36, 23.2], [3.94, 0.47, 23.19], [1.65, 4.26, 23.87], [1.65, 7.22, 23.87], [2.92, 0.41, 24.45], [2.92, 3.41, 24.45], [2.39, 1.91, 24.73], [3.38, 4.12, 25.81], [3.38, 7.36, 25.81], [0.91, 5.74, 25.89], [1.0, 7.65, 43.09], [3.29, 5.74, 42.25], [1.0, 5.74, 40.58], [3.29, 7.65, 39.77], [1.0, 5.74, 37.34], [3.29, 7.66, 36.53], [1.0, 3.83, 34.83], [3.29, 5.74, 34.01], [1.0, 7.66, 31.59], [3.29, 5.75, 30.74], [1.0, 5.75, 29.14], [3.29, 3.76, 28.14], [1.0, 3.82, 43.09], [3.29, 1.91, 42.25], [1.0, 1.91, 40.58], [3.29, 3.83, 39.77], [1.0, 1.91, 37.34], [3.29, 3.83, 36.53], [1.0, 0.0, 34.83], [3.29, 1.91, 34.01], [1.0, 3.83, 31.59], [3.29, 1.91, 30.77], [1.0, 1.91, 29.15], [3.29, 0.07, 28.14]], "relaxed_positions_A": [[3.26, 1.92, 7.31], [1.18, 3.42, 7.66], [1.18, 0.41, 7.66], [0.2, 5.74, 8.63], [0.65, 7.28, 8.92], [0.65, 4.21, 8.92], [3.88, 3.43, 9.44], [3.88, 0.41, 9.44], [1.59, 4.27, 10.27], [1.59, 7.21, 10.26], [2.92, 0.36, 10.77], [2.92, 3.47, 10.77], [2.48, 1.92, 11.05], [3.5, 4.11, 12.09], [3.5, 7.38, 12.09], [1.0, 5.74, 12.66], [3.58, 1.91, 13.83], [1.08, 3.55, 14.4], [1.08, 0.28, 14.4], [2.15, 5.74, 15.43], [1.67, 7.29, 15.72], [1.67, 4.2, 15.72], [2.99, 3.38, 16.22], [2.99, 0.45, 16.22], [0.7, 4.28, 17.04], [0.7, 7.21, 17.04], [3.96, 0.37, 17.53], [3.96, 3.46, 17.53], [4.44, 1.91, 17.83], [3.37, 4.11, 18.85], [3.37, 7.38, 18.85], [1.29, 5.74, 19.42], [3.29, 1.91, 20.59], [1.16, 3.54, 21.16], [1.16, 0.29, 21.16], [0.15, 5.74, 22.23], [0.63, 7.29, 22.5], [0.63, 4.19, 22.5], [3.94, 3.37, 23.09], [3.94, 0.46, 23.09], [1.66, 4.29, 23.76], [1.66, 7.2, 23.76], [2.91, 0.41, 24.37], [2.91, 3.42, 24.37], [2.37, 1.91, 24.56], [3.37, 4.12, 25.72], [3.37, 7.36, 25.72], [0.9, 5.74, 25.87], [1.01, 7.65, 43.07], [3.3, 5.74, 42.22], [1.01, 5.74, 40.56], [3.3, 7.66, 39.75], [1.0, 5.74, 37.32], [3.29, 7.66, 36.5], [1.0, 3.83, 34.8], [3.3, 5.74, 33.99], [1.01, 7.67, 31.53], [3.31, 5.75, 30.66], [1.02, 5.75, 29.07], [3.3, 3.74, 28.12], [1.01, 3.82, 43.07], [3.3, 1.91, 42.22], [1.01, 1.91, 40.56], [3.3, 3.83, 39.75], [1.0, 1.91, 37.32], [3.29, 3.83, 36.5], [1.0, 0.0, 34.8], [3.3, 1.91, 33.99], [1.01, 3.82, 31.53], [3.3, 1.91, 30.7], [1.01, 1.91, 29.02], [3.3, 0.09, 28.11]], "largest_force_eV_per_A": 0.027}, "notes_on_the_results": {"warnings": ["The slab of BaSi₂O₅ carries a field, by which its levels are put 0.42 eV lower at the interface than in its middle. The values are less sure for that."]}, "run_times": ["structure search with the learned potential PET-MAD and D3 (72 atoms): 223 s on 16 vCPUs (AMD EPYC).", "r²SCAN+rVV10 potentials and edges of a bulk crystal in our DFT code (32 atoms): 9 s on 16 vCPUs (AMD EPYC).", "HSE06 band edges of a bulk crystal in our DFT code (32 atoms): 20 s on 60 vCPUs (Intel Xeon).", "r²SCAN+rVV10 relaxation of a slab in our DFT code, 2 runs (24 to 72 atoms): 24 to 797 s each on 16 vCPUs (AMD EPYC).", "r²SCAN+rVV10 single point of a slab in our DFT code, 2 runs (24 to 72 atoms): 80 to 425 s each on 16 vCPUs (AMD EPYC).", "r²SCAN+rVV10 relaxation of a slab in our DFT code (48 atoms): 27 s on 16 vCPUs (AMD EPYC).", "r²SCAN+rVV10 single point of a slab in our DFT code (48 atoms): 37 s on 16 vCPUs (AMD EPYC)."]}